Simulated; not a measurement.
{"formula": "La2RuIr3", "space_group": "P6_3/mmc", "property": "Bader charges", "method": {"name": "r²SCAN, with Bader's analysis of the density", "program": "our DFT code", "known_error": "In our tests on over 100 crystals, our DFT code's and VASP's mean charges of an element differed by 0.01 e in the median, and by about 0.3 e at most, in perchlorates, where our DFT code's match a calculation with all the electrons."}, "notes": ["A Bader charge is not an oxidation state: in a salt it's usually smaller, and in an alloy it also counts how the atoms share the space.", "Our own script averages the atoms' charges, and gives any maximum of the density on a bond between two like atoms of a non-metal or metalloid to those atoms.", "Electrons between the atoms, as in an electride, count as an atom's unless the density has a maximum there.", "The values leave out spin–orbit coupling."], "values": {"mean_charges_e": {"La": 1.43, "Ru": -0.26, "Ir": -0.86}, "mean_basin_volumes_Å3": {"La": 18.8, "Ru": 17.3, "Ir": 19.7}}, "structure": {"cell": {"a": 5.454, "c": 8.843}, "sites": [["La", "4f", "1/3", "2/3", 0.069], ["Ru", "2a", 0, 0, 0], ["Ir", "6h", 0.8332, 0.6664, 0.25]], "relaxed_in": "r²SCAN", "starting_structure": "a guess, made by putting other elements into a known structure and scaling its cell"}, "ground_state": {"method": "r²SCAN", "program": "our DFT code", "energy_above_hull_meV_per_atom": 43, "magnetic_order": "none"}, "run_times": {"this_property": ["Our DFT code, r²SCAN single point with Bader charges (12 atoms, 486 k-points): 40 s on 4 vCPUs (AMD EPYC)."]}}